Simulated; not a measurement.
{"material": "amorphous Si₆₁Mg₃₉ oxide", "family": "silicate, aluminate and oxynitride glasses", "design": {"Al": 0, "Mg": 39, "Sr": 0, "La": 0, "Y": 0, "Sc": 0, "Ta": 0, "Ti": 0, "nitrogen": 0}, "nominal_atomic_percent": {"Si": 23.37, "Mg": 14.94, "O": 61.69}, "method": "One small cell of this glass, which a learned potential quenched from the melt. r²SCAN in the DFT code relaxed the atoms without spin, in a cell whose volume the potential had set, and HSE06 was run on the result. A gap lies between a cell's highest filled and lowest empty levels at Γ, so tail and defect states count. The formation energy is from the elements' crystals and O₂ and N₂ molecules, with no correction. The quench is many orders of magnitude faster than any real melt's, and the glass has no hydrogen or pores, so a deposited film may be denser or lighter. This composition may crystallise or unmix when it is really melted.", "check_against_measurements": "None of these values has been checked against measurements.", "atoms_in_the_cell": {"Mg": 12, "O": 50, "Si": 19}, "shows_crystalline_order": false, "formation_energy_ev_per_atom": -2.898, "r2scan_gap_ev": 4.499, "hse06_gap_ev": 5.586, "relaxation": {"converged": true, "steps": 5, "energy_change_ev": -0.078, "largest_force_left_ev_per_angstrom": 0.042}, "structure_from_the_learned_potential": {"cubic_cell_side_angstrom": 10.247, "positions_angstrom": {"Mg": [[9.577, 6.484, 4.711], [0.093, 10.109, 10.129], [6.827, 9.9, 0.008], [4.772, 7.702, 7.777], [6.165, 2.695, 10.211], [1.16, 6.882, 8.751], [1.318, 5.75, 1.19], [4.292, 8.122, 1.251], [2.431, 7.086, 5.866], [7.742, 3.637, 6.06], [4.084, 1.248, 1.678], [8.824, 4.111, 1.682]], "O": [[5.49, 2.625, 1.931], [1.507, 3.787, 5.69], [0.462, 8.888, 2.329], [3.244, 9.74, 0.728], [0.12, 1.082, 1.581], [2.572, 7.232, 1.976], [8.923, 7.932, 5.779], [2.495, 2.155, 2.177], [1.731, 9.545, 6.198], [3.925, 3.337, 6.615], [6.041, 5.767, 2.422], [1.434, 2.312, 9.988], [9.312, 4.801, 5.807], [1.21, 7.129, 4.24], [6.635, 6.152, 4.936], [2.61, 9.344, 3.748], [2.819, 7.796, 7.755], [7.184, 4.411, 0.416], [8.601, 7.308, 8.391], [9.853, 1.243, 8.694], [0.509, 3.91, 1.566], [2.777, 1.452, 5.097], [0.194, 3.843, 8.079], [0.905, 9.001, 8.774], [4.934, 6.128, 0.238], [7.365, 1.367, 9.286], [1.09, 6.041, 6.945], [8.101, 2.453, 2.299], [8.31, 1.98, 6.714], [3.27, 0.045, 8.263], [8.544, 5.498, 3.163], [4.35, 5.698, 7.923], [5.165, 8.822, 9.44], [5.982, 9.481, 1.84], [6.387, 8.698, 4.291], [4.939, 1.141, 10.074], [8.704, 9.094, 0.129], [2.401, 5.601, 9.817], [4.507, 3.776, 9.252], [8.136, 9.764, 7.644], [6.534, 7.907, 6.847], [6.41, 4.055, 7.325], [6.365, 1.041, 3.806], [6.717, 3.726, 4.12], [10.125, 6.687, 0.134], [0.423, 0.507, 4.194], [1.809, 1.936, 7.437], [8.412, 9.901, 2.977], [7.395, 6.993, 0.483], [4.378, 7.439, 5.625]], "Si": [[8.166, 8.244, 7.117], [6.452, 5.759, 0.841], [2.538, 2.643, 6.173], [6.673, 2.443, 2.992], [5.933, 7.57, 5.325], [6.794, 9.822, 3.209], [2.114, 9.262, 7.764], [8.774, 7.519, 10.013], [0.752, 2.398, 8.544], [1.732, 8.106, 3.047], [9.962, 0.024, 2.81], [8.313, 1.1, 8.007], [1.185, 2.431, 1.372], [1.891, 0.128, 4.803], [7.014, 5.297, 3.638], [0.426, 4.619, 6.625], [4.115, 10.093, 9.643], [4.899, 4.119, 7.613], [3.918, 5.311, 9.496]]}}, "structure_relaxed_by_dft": {"cubic_cell_side_angstrom": 10.247, "positions_angstrom": {"Mg": [[9.556, 6.475, 4.718], [0.078, 10.11, 10.128], [6.828, 9.9, 10.227], [4.764, 7.717, 7.746], [6.179, 2.684, 10.201], [1.149, 6.888, 8.726], [1.326, 5.762, 1.177], [4.31, 8.161, 1.237], [2.414, 7.081, 5.851], [7.735, 3.598, 6.036], [4.074, 1.285, 1.649], [8.825, 4.098, 1.705]], "O": [[5.515, 2.602, 1.922], [1.488, 3.778, 5.703], [0.468, 8.898, 2.329], [3.254, 9.763, 0.718], [0.117, 1.089, 1.576], [2.58, 7.266, 1.97], [8.957, 7.919, 5.801], [2.488, 2.176, 2.189], [1.694, 9.543, 6.21], [3.922, 3.338, 6.602], [6.018, 5.77, 2.439], [1.453, 2.334, 10.0], [9.293, 4.792, 5.808], [1.193, 7.107, 4.209], [6.639, 6.149, 4.953], [2.596, 9.334, 3.779], [2.801, 7.796, 7.73], [7.179, 4.387, 0.445], [8.59, 7.301, 8.4], [9.858, 1.242, 8.708], [0.509, 3.926, 1.564], [2.761, 1.452, 5.107], [0.184, 3.839, 8.081], [0.921, 9.004, 8.791], [4.949, 6.129, 0.244], [7.387, 1.365, 9.291], [1.076, 6.038, 6.934], [8.128, 2.46, 2.352], [8.33, 1.964, 6.702], [3.286, 0.028, 8.251], [8.523, 5.499, 3.166], [4.374, 5.702, 7.92], [5.149, 8.816, 9.434], [5.976, 9.499, 1.828], [6.383, 8.682, 4.26], [4.951, 1.137, 10.051], [8.697, 9.091, 0.125], [2.429, 5.619, 9.808], [4.52, 3.777, 9.246], [8.147, 9.756, 7.66], [6.531, 7.926, 6.83], [6.42, 4.032, 7.325], [6.375, 1.037, 3.813], [6.708, 3.726, 4.129], [10.136, 6.704, 0.135], [0.419, 0.515, 4.194], [1.816, 1.941, 7.457], [8.409, 9.894, 2.965], [7.41, 6.978, 0.514], [4.374, 7.436, 5.61]], "Si": [[8.174, 8.24, 7.117], [6.457, 5.74, 0.865], [2.524, 2.638, 6.183], [6.687, 2.437, 3.006], [5.934, 7.567, 5.318], [6.791, 9.827, 3.199], [2.115, 9.266, 7.764], [8.77, 7.515, 10.019], [0.743, 2.399, 8.559], [1.727, 8.113, 3.049], [9.957, 0.034, 2.812], [8.319, 1.094, 7.997], [1.182, 2.445, 1.379], [1.871, 0.129, 4.819], [6.997, 5.293, 3.646], [0.402, 4.612, 6.632], [4.116, 10.101, 9.633], [4.912, 4.117, 7.607], [3.941, 5.313, 9.49]]}}, "run_times": ["a learned potential's quench at 7 K/ps in LAMMPS, 4 melts to a run, 4 runs (399 to 402 atoms): 3,053 to 4,544 s each on 4 vCPUs (AMD EPYC).", "a learned potential's quench of 6 small cells in LAMMPS (81 atoms): 184 s on 4 vCPUs (AMD EPYC).", "r²SCAN relaxation, 6 runs (78 to 81 atoms): 29 to 46 s each on 16 vCPUs (Intel Xeon).", "r²SCAN single point, 6 runs (78 to 81 atoms): 7 to 11 s each on 16 vCPUs (Intel Xeon).", "HSE06 single point, 6 runs (78 to 81 atoms): 17 to 38 s each on 16 vCPUs (Intel Xeon)."]}